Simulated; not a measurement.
{"reaction": "WH2Cp2 + CH3SH → WH(CH3S)Cp2 + H2", "what": "Protolysis in the gas: the CH3S of CH3SH takes the place of H on W, and that leaves with its H.", "abbreviations": {"Cp": "cyclopentadienyl, C5H5"}, "about": "One reaction of two uncharged molecules in the gas. The first is a precursor for atomic layer or chemical vapour deposition, a fragment of one or the product of its earlier exchanges, and the other a co-reactant, etchant, by-product or radical that it may meet. Such reactions run where doses overlap, and are only analogues of those on a surface. The reaction was listed by rule, so the same pair may react faster in another way, and its molecules may never have been made. Each is taken as a monomer, though some, such as BH3 and many of Al's, dimerise. Formulas show which atoms are joined, and no multiple bonds.", "method": {"program": "PySCF 2.15.1, in Gaussian basis sets with density fitting. Elements beyond Kr have scalar-relativistic core potentials, and lighter ones no relativity.", "search": "The learned potential OrbMol-v2 searched each molecule's shapes, conformers and spins. It sought the path from random guesses with the bonds half made, and by drawing the free molecules together, and followed each saddle down on both sides. Isomers of one complex are taken to interconvert freely.", "structures": "The lowest few forms of each molecule and the lowest path's saddles were relaxed in ωB97X-D3(BJ), in def2-TZVP with def2-SVP on C and H. So were that path's intermediates, and the reactants' complex and the deepest one where the potential binds them by over 34 kJ/mol, in one whole spin. That functional also gave the harmonic vibrations (by finite differences), the dipoles, the Mayer bond orders and the Hirshfeld charges, whose free atoms are spherical, spin-restricted Hartree–Fock ones.", "energies": "Single points on those structures in def2-TZVPD, with no counterpoise correction. ωB97M-V is the main method, and each molecule has the spin that is lowest in it. Open shells are unrestricted, and so is a singlet saddle, pair's complex or molecule with a partly filled d shell, where ωB97X-D3(BJ) finds that lower. Those states were tested for stability only in that functional, from which the others start. The d⁰ molecules of Cr, Ru and Os were tested too, unless a doubt says otherwise, but are taken as open shells only where all four functionals prefer that by 8 kJ/mol or more, since exact exchange favours it. Other singlet molecules are restricted and untested. r²SCAN has no exact exchange, and usually puts barriers too low. Spin–orbit coupling is left out, but for the levels of free O, OH and halogen atoms, which are from separate first-order PBE0 runs in our DFT code.", "thermal_terms": "Ideal gases at 1 bar, of rigid rotors with unscaled harmonic vibrations, each in one conformer. The entropy of modes under about 100 cm⁻¹ is damped by Grimme's formula. All the methods share these terms.", "rates": "Transition-state theory from the free reactants over each saddle, with Eckart's tunnelling. That is in series with their meeting, as hard spheres 5 Å across, and with the products' parting, by detailed balance with such a meeting (or for a single product, with its falling apart at kT/h). They're forward rates, in the limit of high pressure, with any complex in a steady state. An error of 10 kJ/mol changes one eightfold at 300 °C. The shared entropies' error can be tenfold too, and isn't in the spread."}, "known_errors": ["Against measurements on small molecules, ωB97M-V missed three of our five marks. Its reaction enthalpies are off by 7 kJ/mol on average (8%) in 27 cases with no transition metal, which passed, and by 20 (24%) in 14 with one, which missed. Its 16 rates of abstraction are off threefold on average, which passed. Its 12 other rates are off twentyfold, and their changes between like cases by 106%, which missed. The worst are its only two of transition metals: Ti(NMe2)4 with NH3 is ten million times too slow, for no known reason, and Fe(CO)4 with H2, which changes spin, 20,000 times too fast. Its 20 activation energies are off by 7 kJ/mol (42%), which missed. In that order CCSD(T), which lacks that Ti case, is off by 6%, 16%, elevenfold, eightfold and 21%. Four more cases have no calculated rate. Nearly all the rates are of silanes and germanes, and none is of Mo, W, Ru, Rh or Ir, nor of an exchange between centres, a silylation, an addition to an oxo or a transfer of O.", "In 47 random cases with a rate, most of them small, a separate search from other random starts gave one over ten times higher in 1 (2%), by 300,000 times, and over ten times lower in 2.", "DFT refines only the potential's lowest saddle for a stage, unless that fails. "], "molecules": {"WH2Cp2": {"spin": "singlet", "reacting_bonds": ["W–H 1.70 Å, order 0.90"], "charges_e": ["W +0.17"], "dipole_D": 1.55, "symmetry_number": 2}, "CH3SH": {"spin": "singlet", "reacting_bonds": ["H–S 1.34 Å, order 0.98"], "dipole_D": 1.59, "symmetry_number": 1}, "WH(CH3S)Cp2": {"spin": "singlet", "reacting_bonds": ["W–S 2.44 Å, order 0.99"], "charges_e": ["W +0.24"], "dipole_D": 3.98, "symmetry_number": 1}, "H2": {"spin": "singlet", "reacting_bonds": ["H–H 0.76 Å, order 1.00"], "dipole_D": 0.0, "symmetry_number": 2}}, "reaction_enthalpy_at_298_K_kJ_mol": {"ωB97M-V": -26.3, "PW6B95-D3(BJ)": -34.3, "PBE0-D3(BJ)": -28.9, "r²SCAN-D4": -31.6, "range": "8.0 kJ/mol, 26% of their mean size", "signs": "agree"}, "of_which_zero_point_kJ_mol": -10.9, "reaction_entropy_at_298_K_J_mol_K": -52.9, "ωB97M-V_reaction_free_energy_at_1_bar_kJ_mol": {"100 °C": -6.2, "200 °C": -1.0, "300 °C": 4.0, "400 °C": 8.8}, "paths": [{"whole_spin": "singlet", "tries": 256, "path": "The lowest found. A lower one may exist.", "stages": [{"saddle_between": "the reactants' complex and the products' complex, by descents on the potential, whose saddle is like this one", "imaginary_mode_cm-1": "770i", "enthalpy_over_the_free_reactants_at_298_K_kJ_mol": {"ωB97M-V": 207.1, "PW6B95-D3(BJ)": 191.9, "PBE0-D3(BJ)": 196.6, "r²SCAN-D4": 190.0, "range": "17.1 kJ/mol, 9% of their mean size", "signs": "agree"}, "of_which_zero_point_kJ_mol": -3.7, "entropy_at_298_K_J_mol_K": -153.0, "parting": ["W–H 2.28 Å, order 0.17", "H–S 2.19 Å, order 0.05"], "forming": ["W–S 3.24 Å, order 0.48", "H–H 0.80 Å, order 0.73"], "other_bonds_between_the_two": ["W–H 2.21 Å, order 0.19"], "charge_on_the_first_reactants_atoms_e": 0.5, "structure_Å": "W 0.00 0.00 0.00; C 1.09 1.47 -1.49; H 1.48 2.42 -1.12; C -0.25 1.25 -1.91; H -1.02 2.01 -2.03; C -0.41 -0.16 -2.17; H -1.29 -0.64 -2.61; C 0.87 -0.77 -1.90; H 1.12 -1.81 -2.08; C 1.78 0.25 -1.46; H 2.80 0.11 -1.11; C 0.94 -1.46 1.53; H 2.02 -1.47 1.71; C 0.00 -0.70 2.26; H 0.26 0.02 3.04; C -1.29 -0.88 1.69; H -2.21 -0.43 2.04; C -1.17 -1.79 0.58; H -1.99 -2.21 0.00; C 0.22 -2.15 0.49; H 0.65 -2.89 -0.18; H -0.52 2.01 0.96; H -1.55 0.65 -0.05; C 2.33 3.27 1.29; H 3.01 3.55 0.47; H 1.31 3.62 1.02; H 2.62 3.86 2.18; S 2.35 1.50 1.64; H 0.22 1.83 1.23"}]}], "rates": {"°C": [100, 200, 300, 400], "log10_rate_constant_cm3_per_molecule_and_s": {"ωB97M-V": [-43.3, -37.1, -33.0, -30.1], "PW6B95-D3(BJ)": [-41.2, -35.4, -31.6, -28.9], "PBE0-D3(BJ)": [-41.8, -35.9, -32.1, -29.3], "r²SCAN-D4": [-40.9, -35.2, -31.5, -28.8], "range": [2.4, 1.9, 1.5, 1.3]}, "ωB97M-V_log10_chance_per_collision": [-33.8, -27.7, -23.6, -20.8], "ωB97M-V_limited_at_300_°C_by": "a saddle", "ωB97M-V_tunnelling_factor_at_the_highest_saddle": [1.5, 1.3, 1.2, 1.1]}, "run_times": ["search over shapes, conformers and spins, with the learned potential OrbMol-v2, 3 runs (2 to 23 atoms): 12 to 240 s each on 4 vCPUs (AMD EPYC, Intel Xeon).", "ωB97X-D3(BJ) relaxations and vibrations, and single points in four functionals, in PySCF (23 atoms): 2,770 s on 8 vCPUs (Intel Xeon).", "ωB97X-D3(BJ) relaxations and vibrations, and single points in four functionals, in PySCF, 2 runs (2 to 6 atoms): 8 to 39 s each on 4 vCPUs (AMD EPYC).", "search over shapes, conformers and spins, with the learned potential OrbMol-v2 (27 atoms): 467 s on 16 vCPUs (AMD EPYC).", "ωB97X-D3(BJ) relaxations and vibrations, and single points in four functionals, in PySCF (27 atoms): 6,648 s on 16 vCPUs (AMD EPYC).", "search for a reaction's path, with the learned potential OrbMol-v2, 2 runs (29 atoms): 2,601 to 3,036 s each on 16 vCPUs (AMD EPYC).", "ωB97X-D3(BJ) saddle search and vibrations, and single points in four functionals, in PySCF (29 atoms): 5,332 s on 16 vCPUs (AMD EPYC)."]}